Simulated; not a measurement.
{"property": "local vibrational modes of a defect", "host": "cubic BN", "formula": "BN", "defect": "N on a site of B", "symbol": "N_B", "charge": "+1", "space_group_of_the_host": "F-43m", "series": ["Local modes of an atom on a site of B in cubic BN", "Local modes of N_B in cubic BN, by charge", "Local modes of N_B(+1) across hosts"], "method": "Every value is calculated by DFT, and not measured, in the plane-wave PAW program VASP 6.6.1, and is in the meta-GGA r²SCAN unless it's under another method's name. The cell has 96 sites, on the lattice of r²SCAN in our DFT code, with one mean-value k-point, a cutoff of 500 eV and the PAW files B_GW and N_GW_new. Its charge has a uniform background, and its forces no correction for that. Each run began with a rough one in PBEsol, from neutral atoms, whose mismatch in charge can set off a BRMIX warning there. The form and spin that it starts from were the lowest at this charge in HSE06, in a search of many sites, shapes and spins in our DFT code, in which this charge is stable for some Fermi levels. That leaves out states whose carrier spreads into the host's bands. Such a search misses a lower form in about 4% of cases. r²SCAN relaxed that start, and moved the light atom (N#1) by ±0.02 Å along three axes. The other force constants began as the perfect supercell's in r²SCAN, with guessed springs for new bonds. Those that a local mode needs were then calculated, by further moves along it, until at least 95% of it lay along calculated moves. That analysis is by our own code. To compare methods, the screened hybrid HSE06 and the GGAs PBEsol and RPBE were each set to relax the defect in that cell, and to move one light atom there along its stiffest axis. All keep that one lattice. Each method's own would change its values. There is no dispersion term, spin–orbit coupling, temperature or zero-point expansion of the lattice.", "lab_check": "For modes of heavier atoms, r²SCAN passed a check against 45 measured lines in semiconductors, with none in an oxide. It found no mode for one. Its harmonic values of the rest were 2.0% off on average and 9% at worst, and its changes between defects in one host were 8% off, with the right sign in 269 of the 270 that were over 3%. HSE06 was about 2% off, and PBEsol and RPBE 3 to 4% too low. Over both H and heavier atoms, 45 isotope shifts were 4.6% off. Most of the measured lines were read in abstracts, reviews and tables, and no mode in a gap of the host's bands was among them.", "known_error": "In 95 defects in oxides, nitrides and other crystals with wide gaps, a cell of about twice this size changed local modes by 0.5% on average and 2.6% at most, but for one that relaxed otherwise. A 2×2×2 k-mesh changed those of about 120 defects by 0.2% on average and 3% at most. Harder PAW files at 950 eV changed 115 defects' modes by 0.5% on average and 7% at most. Moving every atom changed three defects' by at most 0.2%. A mode near a band's edge can count as local in one cell and not in another, and one can be missed if it's weakly localised, above all in a gap, or if it lies mostly on a displaced neighbour. Under 1,000 cm⁻¹ HSE06's values, which come from its forces, are now and then rough. ", "definitions": "A local mode here lies outside the perfect crystal's phonon bands (over 1% above their top, or in a gap and 2.5% clear of them), and has at least 30% of its kinetic energy on the light atoms and their neighbours. The defect's other atoms may have modes of their own, which are given apart, and only where they were calculated and lie over 2% above the bands. The point group is that of the atoms within about 3 Å of the defect, to 0.05 Å. Modes that it makes degenerate are given as one, at their mean, since the cell's shape and its k-points can split them, and can lower the point group too. Wavenumbers are harmonic unless they're called anharmonic, and are for each element's commonest isotope. Whether a mode shows in infrared absorption or Raman scattering isn't calculated. A light atom's force constants and own wavenumbers are with every other atom held, along its three principal axes, and aren't lines of a spectrum. Its quartiles are those of the wavenumbers among which its kinetic energy along that axis is shared once all atoms move. Inside the host's bands these are rough, since they rest mostly on the perfect crystal's force constants, and are no sharp lines. A small v is a vacancy.", "structure_in_r²SCAN": {"shape": "One N lies on a 4-fold site of B, with 3 N at 1.46 to 1.47 Å.", "point_group": "C3v", "atoms_Å": {"N#1": "0.000 0.000 0.000", "N#2": "-0.950 -0.788 0.788", "N#3": "0.790 0.958 0.790", "N#4": "0.790 -0.791 -0.958", "N#5": "-1.165 1.165 -1.165"}, "largest_force_left_eV/Å": 0.007}, "electrons_in_r²SCAN": {"net_spin_μB": 1, "moments_in_the_atoms'_spheres_μB": {"N#1": 0.31, "N#5": 0.48}, "least_gap_within_one_spin_at_the_k_point_eV": 3.31, "energies_of_other_net_spins_above_it_unrelaxed_eV": {"3 μB": 5.03}}, "top_of_the_host's_phonon_bands_in_r²SCAN": "1312 cm⁻¹, from the force constants of a perfect cell of 216 sites. Those lack the long-range field of the longest longitudinal optical waves, which may lie higher, or in a gap. Without that field a gap among the optical bands can also close, and a mode in it then isn't listed.", "local_modes": "In r²SCAN none was found about N#1, whose motion is shared among the host's own modes, or only weakly localised.", "light_atoms_in_r²SCAN": [{"atom": "N#1", "neighbours_Å": {"N#2": 1.464, "N#3": 1.471, "N#4": 1.472}, "principal_axes": [{"axis": "0.80 0.46 -0.39", "force_constant_eV/Å²": 36.2, "own_wavenumber_cm⁻¹": 838, "quartiles_cm⁻¹": [590, 860, 1000]}, {"axis": "-0.04 0.68 0.73", "force_constant_eV/Å²": 35.1, "own_wavenumber_cm⁻¹": 825, "quartiles_cm⁻¹": [600, 850, 980]}, {"axis": "-0.60 0.57 -0.57", "force_constant_eV/Å²": 28.4, "own_wavenumber_cm⁻¹": 743, "quartiles_cm⁻¹": [600, 680, 880]}]}], "own_wavenumber_of_N#1_along_its_stiffest_axis": {"by_method_cm⁻¹": {"r²SCAN": 838, "HSE06": 888, "PBEsol": 845, "RPBE": 830}, "methods'_range_as_%_of_their_mean": 6.9}, "bonds_by_method_Å": {"mean from N#1 to N#2, N#3 and N#4": {"r²SCAN": 1.469, "HSE06": 1.459, "PBEsol": 1.46, "RPBE": 1.47}}, "host_crystal": {"primitive_cell_Å": ["1.8049 -1.8049 0.0000", "-1.8049 0.0000 -1.8049", "1.8049 1.8049 0.0000"], "supercell_matrices": {"96 sites": [[2, -2, 0], [4, 3, 3], [-2, 1, 3]]}}, "run_times": ["r²SCAN relaxation, force constants and local modes, in VASP, in the small cell (96 atoms): 1,482 s on 16 vCPUs (Intel Xeon).", "HSE06 relaxation and displacements, in VASP, in the small cell (96 atoms): 1,290 s on 32 vCPUs (AMD EPYC).", "PBEsol relaxation and displacements, in VASP, in the small cell (96 atoms): 201 s on 16 vCPUs (Intel Xeon).", "RPBE relaxation and displacements, in VASP, in the small cell (96 atoms): 207 s on 16 vCPUs (Intel Xeon).", "r²SCAN single point at another spin, in VASP, in the small cell (96 atoms): 109 s on 16 vCPUs (Intel Xeon)."]}